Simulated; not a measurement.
{"material": "amorphous Si₈₆Sr₉Al₅ oxide", "family": "silicate, aluminate and oxynitride glasses", "design": {"Al": 5, "Mg": 0, "Sr": 9, "La": 0, "Y": 0, "Sc": 0, "Ta": 0, "Ti": 0, "nitrogen": 0}, "nominal_atomic_percent": {"Si": 29.81, "Sr": 3.12, "Al": 1.73, "O": 65.34}, "method": "One small cell of this glass, which a learned potential quenched from the melt. r²SCAN in the DFT code relaxed the atoms without spin, in a cell whose volume the potential had set, and HSE06 was run on the result. A gap lies between a cell's highest filled and lowest empty levels at Γ, so tail and defect states count. The formation energy is from the elements' crystals and O₂ and N₂ molecules, with no correction. The quench is many orders of magnitude faster than any real melt's, and the glass has no hydrogen or pores, so a deposited film may be denser or lighter. This composition may crystallise or unmix when it is really melted.", "check_against_measurements": "None of these values has been checked against measurements.", "atoms_in_the_cell": {"Al": 2, "O": 53, "Si": 24, "Sr": 2}, "shows_crystalline_order": false, "formation_energy_ev_per_atom": -2.96, "r2scan_gap_ev": 4.838, "hse06_gap_ev": 5.913, "relaxation": {"converged": true, "steps": 6, "energy_change_ev": -0.101, "largest_force_left_ev_per_angstrom": 0.042}, "structure_from_the_learned_potential": {"cubic_cell_side_angstrom": 10.659, "positions_angstrom": {"Al": [[1.136, 4.977, 8.051], [3.555, 10.49, 7.257]], "O": [[8.098, 2.568, 9.616], [4.067, 9.694, 0.969], [5.862, 8.694, 10.219], [9.954, 9.682, 1.699], [9.119, 3.634, 3.117], [2.726, 2.472, 9.236], [7.731, 6.462, 7.497], [2.501, 0.747, 2.116], [0.232, 9.183, 9.896], [8.905, 0.201, 9.675], [3.178, 9.237, 3.551], [7.372, 9.986, 1.421], [0.843, 2.681, 2.65], [6.827, 1.686, 4.869], [3.796, 4.922, 9.9], [10.312, 4.636, 1.192], [4.687, 2.978, 5.677], [5.0, 0.467, 6.495], [0.351, 4.712, 4.778], [5.084, 6.695, 8.369], [9.382, 2.511, 5.289], [1.286, 5.97, 2.779], [6.951, 6.785, 4.189], [0.127, 1.816, 9.019], [8.705, 0.794, 3.279], [2.863, 4.844, 4.839], [8.769, 4.029, 7.739], [2.438, 6.231, 8.011], [10.644, 7.194, 0.822], [3.426, 7.592, 10.102], [1.832, 7.212, 4.966], [9.729, 2.064, 0.827], [2.762, 3.25, 1.004], [8.311, 8.805, 3.546], [8.679, 5.118, 5.45], [8.68, 0.024, 5.811], [3.065, 9.112, 6.208], [5.15, 4.83, 3.8], [6.413, 4.492, 8.628], [1.242, 4.568, 9.76], [10.445, 5.971, 7.415], [3.433, 2.732, 3.415], [1.298, 3.427, 7.261], [8.389, 8.395, 10.184], [9.29, 6.438, 2.9], [6.67, 2.272, 7.388], [5.761, 5.548, 6.185], [2.062, 0.767, 7.402], [7.133, 7.399, 1.592], [1.723, 8.969, 1.463], [3.863, 9.833, 8.856], [9.389, 8.9, 7.775], [4.5, 7.345, 4.73]], "Si": [[7.14, 8.64, 0.508], [4.269, 9.007, 10.159], [5.561, 6.117, 4.692], [10.553, 6.041, 1.922], [3.655, 6.332, 9.098], [2.611, 3.815, 10.157], [2.378, 2.336, 2.269], [6.218, 5.792, 7.7], [10.138, 3.191, 1.915], [5.766, 1.828, 6.103], [2.902, 9.854, 2.067], [8.426, 1.242, 4.864], [9.338, 9.366, 9.282], [7.928, 7.293, 3.007], [0.298, 8.764, 0.817], [7.466, 3.284, 8.338], [8.603, 10.061, 2.503], [8.97, 5.448, 7.022], [1.521, 2.093, 8.16], [3.151, 8.249, 4.844], [9.559, 3.982, 4.654], [1.569, 5.676, 4.357], [9.444, 1.7, 9.918], [4.036, 3.795, 4.443]], "Sr": [[7.558, 8.822, 6.237], [1.058, 8.28, 7.489]]}}, "structure_relaxed_by_dft": {"cubic_cell_side_angstrom": 10.659, "positions_angstrom": {"Al": [[1.128, 4.972, 8.065], [3.557, 10.509, 7.237]], "O": [[8.103, 2.57, 9.626], [4.055, 9.705, 0.948], [5.884, 8.733, 10.203], [9.935, 9.648, 1.739], [9.153, 3.646, 3.12], [2.745, 2.461, 9.213], [7.723, 6.452, 7.492], [2.473, 0.735, 2.111], [0.235, 9.2, 9.921], [8.903, 0.21, 9.697], [3.204, 9.22, 3.535], [7.377, 10.009, 1.432], [0.868, 2.726, 2.639], [6.809, 1.745, 4.85], [3.813, 4.911, 9.875], [10.288, 4.638, 1.159], [4.645, 2.972, 5.706], [5.023, 0.461, 6.478], [0.361, 4.716, 4.806], [5.087, 6.692, 8.349], [9.374, 2.515, 5.315], [1.263, 5.944, 2.758], [6.94, 6.742, 4.159], [0.127, 1.832, 9.008], [8.715, 0.777, 3.329], [2.87, 4.833, 4.795], [8.773, 4.014, 7.737], [2.428, 6.244, 8.023], [10.639, 7.188, 0.8], [3.461, 7.595, 10.089], [1.848, 7.197, 4.934], [9.762, 2.073, 0.825], [2.794, 3.241, 0.994], [8.267, 8.81, 3.574], [8.692, 5.107, 5.455], [8.579, 0.073, 5.879], [3.076, 9.099, 6.191], [5.16, 4.788, 3.794], [6.401, 4.465, 8.618], [1.269, 4.545, 9.757], [10.436, 5.982, 7.43], [3.463, 2.69, 3.411], [1.292, 3.431, 7.263], [8.397, 8.406, 10.189], [9.287, 6.461, 2.886], [6.682, 2.258, 7.377], [5.755, 5.518, 6.173], [2.056, 0.764, 7.387], [7.134, 7.428, 1.592], [1.712, 8.943, 1.486], [3.89, 9.833, 8.827], [9.401, 8.924, 7.798], [4.507, 7.318, 4.73]], "Si": [[7.149, 8.669, 0.518], [4.281, 9.018, 10.143], [5.56, 6.081, 4.675], [10.534, 6.038, 1.9], [3.66, 6.324, 9.093], [2.636, 3.792, 10.145], [2.396, 2.337, 2.258], [6.219, 5.766, 7.695], [10.155, 3.206, 1.905], [5.765, 1.844, 6.095], [2.896, 9.845, 2.06], [8.394, 1.264, 4.889], [9.352, 9.377, 9.304], [7.916, 7.306, 3.008], [0.286, 8.765, 0.837], [7.469, 3.268, 8.339], [8.583, 10.062, 2.53], [8.967, 5.44, 7.029], [1.53, 2.098, 8.15], [3.164, 8.234, 4.832], [9.574, 3.975, 4.661], [1.575, 5.661, 4.326], [9.456, 1.712, 9.917], [4.04, 3.768, 4.437]], "Sr": [[7.441, 8.932, 6.382], [1.049, 8.296, 7.494]]}}, "run_times": ["a learned potential's quench at 7 K/ps in LAMMPS, 4 melts to a run, 4 runs (401 atoms): 2,764 to 3,599 s each on 4 vCPUs (AMD EPYC).", "a learned potential's quench of 6 small cells in LAMMPS (81 atoms): 262 s on 4 vCPUs (AMD EPYC).", "r²SCAN relaxation, 6 runs (80 to 81 atoms): 31 to 93 s each on 16 vCPUs (Intel Xeon).", "r²SCAN single point, 6 runs (80 to 81 atoms): 8 to 18 s each on 16 vCPUs (Intel Xeon).", "HSE06 single point, 6 runs (80 to 81 atoms): 20 to 38 s each on 16 vCPUs (Intel Xeon)."]}